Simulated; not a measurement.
{"material": "Pm-3m Sc₃InN(100) on P-3m1 BaMg₂As₂(10-11)", "family": "metals on semiconductors and insulators", "design": {"substrate": "BaMg2As2", "film": "Sc3InN", "fit": 1}, "method": "One abrupt interface between two stoichiometric slabs in vacuum, at 0 K, with the film strained to the substrate. Indices are on the axes of each space group's standard setting. Each crystal was relaxed beforehand in r²SCAN+rVV10 in VASP. The learned potential PET-MAD ranked its faces and endings, and with D3 chose the arrangement, and but for magnetic metals and some other magnets set the film's thinning and inner displacements and each slab's far face, which DFT holds as they are. r²SCAN+rVV10 in our DFT code (PAW, 480 eV, dipole correction) relaxed up to 6 Å on each side of the interface, and the same atoms of each slab alone, for up to three pairs of endings. The values are those of the pair with the highest work of separation less the cost of its two cuts, which is the potential's less what the bare slabs gain in DFT. Band edges are those of the unstrained bulk crystals in HSE06, plus any spin–orbit shift from r²SCAN in VASP, lined up by the atoms' potentials in each slab's middle, and followed to the interface along any field there.", "check_against_measurements": {"summary": "The barriers were compared with published measurements on 249 pairs, whatever face was measured and with a pair's two barriers related by its measured gap, and were 0.45 eV off for electrons and 0.53 for holes (root mean square), with the largest misses on wide gaps. Their differences between two substrates under one metal beat predicting none, though for electrons only narrowly without the gaps of over 5 eV, but those between two metals on one substrate didn't: they were 0.44 eV off against 0.38, though 70% of those measured at 0.2 eV or more had the right sign. The works were compared with those of 62 pairs, mostly from liquid drops on ceramics or glass and then raised by 28% (the median by which the solid metals' calculated surface energies exceed their liquids' measured surface tensions), and were 0.76 J/m² too high on average, most of all on nitrides, SiC and diamond, and their differences were worse than predicting none (1.04 against 0.54 J/m²). The dipole is unchecked. Where two metals' barriers were calculated to differ by 0.65 eV or more, the measured difference was typically a third of that, so a ranking of metals is the calculation's, and may not hold in real contacts. The 25 electron barriers that were calculated at 0.6 eV or less, with 1.5 eV or more for holes, were 0.5 eV too low on average. About a fifth of the library was added after this comparison: most of its magnets, ordered alloys and semimetals, every crystal of over 24 atoms, and those with Pr, Nd or a noble gas. Eleven electron barriers with those metals, seven of them Cr's, were then 0.77 eV off, or 0.43 without Cr on BN, which was 2.2 eV too low. Three more were stopped unfinished.", "properties": {"electron barrier": {"bar": "missed, with an error in a change of substrate of 0.63 eV, against a bar of 0.40 and 1.31 for predicting no change", "least_change_taken_as_resolved": "0.65 eV"}, "hole barrier": {"bar": "missed, with an error in a change of substrate of 0.80 eV, against a bar of 0.40 and 1.71 for predicting no change", "least_change_taken_as_resolved": "0.8 eV"}}, "failed": {"a barrier's change between two metals on one substrate": "an error of 0.44 eV, against a bar of 0.40 and 0.38 for predicting no change", "work of separation": "an error in a change of 1.04 J/m², against a bar of 0.45 and 0.54 for predicting no change"}}, "known_limit": "Against measurements of liquid metals on crystals with a gap, this method's works of separation did worse than predicting no change. They are those of ideal, clean faces, and can be many times the measured ones, above all on diamond, SiC and nitrides.", "warnings": ["Nothing tests how far the two crystals would react in time, or whether this interface could be grown. Other faces, endings or oxygen contents can give very different values."], "caution": "Some of these results are doubtful; see the notes after them.", "substrate": {"formula": "BaMg2As2", "space_group": "P-3m1", "lattice_lengths_A": [4.468, 4.468, 7.729], "face": "(10-11)", "cells_in_the_ending": 1, "outer_planes_before_relaxing": "Mg, BaAs at 0.9 Å, As at 1.2 Å, Mg at 2.0 Å", "on_the_relaxed_bare_face": "each element's outermost atom lies at a depth of 0.0 Å for Mg, 0.4 Å for As and 0.5 Å for Ba", "hse06_gap_eV": 1.57, "r2scan_rvv10_gap_without_spin_orbit_coupling_eV": 1.4, "spin_orbit_coupling_included": true, "bare_ionisation_energy_eV": 3.91, "bare_electron_affinity_eV": 2.34}, "film": {"formula": "Sc3InN", "space_group": "Pm-3m", "lattice_lengths_A": [4.453, 4.453, 4.453], "face": "(100)", "cells_in_the_ending": 1, "outer_planes_before_relaxing": "Sc₂N, ScIn at 2.2 Å", "on_the_relaxed_bare_face": "each element's outermost atom lies at a depth of 0.0 Å for Sc, 0.2 Å for N and 2.3 Å for In", "note": "The lattice lengths are the unstrained crystal's, and the bare levels the strained film's.", "bare_work_function_eV": 3.36}, "fit": "4 cells of Sc₃InN(100) on 2 of BaMg₂As₂(10-11), with [010] along [1-210], in 77.2 Å² and 130 atoms; the film is strained by +0.3% and −2.9% in the plane and +1.1% along its normal", "values": {"electron_barrier_eV": 0.16, "hole_barrier_eV": 1.42, "work_of_separation_J_per_m2": 1.1, "shortest_distance_across_A": 2.15, "interface_dipole_eV": 0.86}, "standard_errors": {}, "definitions": {"electron_barrier_eV": "The substrate's conduction edge less the Fermi level.", "hole_barrier_eV": "The Fermi level less the substrate's valence edge.", "work_of_separation_J_per_m2": "The energy to part the interface into two relaxed slabs, with the film still strained.", "shortest_distance_across_A": "The shortest distance between an atom of the substrate and one of the film.", "interface_dipole_eV": "How far joining raises the film's levels against the substrate's, from where a common vacuum level puts them."}, "search": ["the learned potential PET-MAD, with D3's dispersion, relaxed 32 placings of 2 pairs of endings, and has a work of separation of 1.28 J/m² for this one", "BaMg₂As₂ ends, before relaxing and in one cell of its face, in Mg, BaAs at 0.9 Å, As at 1.2 Å, Mg at 2.0 Å", "Sc₃InN ends, before relaxing and in one cell of its face, in Sc₂N, ScIn at 2.2 Å"], "other_endings": ["in the same DFT with Sc₃InN ending in ScIn, Sc₂N at 2.2 Å, which ranks 0.09 J/m² behind: electron barrier 0.48 eV, hole barrier 1.10 eV, dipole +0.82 eV and work of separation 1.00 J/m², with a bare work function of 3.64 eV for Sc₃InN and In–Mg nearest across (its joined cell's furthest atom, of In, moved 0.35 Å)"], "bonding": "shortest distance across 2.15 Å (N–Mg, the film's atom first); contacts within 1.17 times their covalent radii and 0.7 Å of both atoms' shortest: N–Mg 1.3 per nm² at 2.15 Å, Sc–As 12.9 per nm² at 2.81–3.26 Å, Sc–Mg 3.9 per nm² at 2.88–3.48 Å, N–Ba 1.3 per nm² at 3.07 Å, Sc–Ba 1.3 per nm² at 3.31 Å", "structure": {"cell_A": [[4.468, 0.0, 0.0], [0.0, 17.287, 0.0], [0.0, 0.0, 50.4]], "symbols": "Mg As Ba As Mg Mg As Ba As Mg Mg As Ba As Mg Mg As Ba As Mg Mg As Ba As Mg Mg As Ba As Mg Mg As Ba As Mg Mg As Ba As Mg Mg As Ba As Mg Mg As Ba As Mg Mg As Ba As Mg Mg As Ba As Mg Mg As Ba As Mg Mg As Ba As Mg Sc In Sc Sc N Sc In Sc Sc N Sc In Sc Sc N Sc In Sc Sc N Sc In Sc Sc N Sc In Sc Sc N Sc In Sc Sc N Sc In Sc Sc N Sc In Sc Sc N Sc In Sc Sc N Sc In Sc Sc N Sc In Sc Sc N", "substrate_atoms": 70, "positions_from_the_learned_potential_A": [[4.47, 3.12, 7.42], [2.23, 4.41, 7.81], [4.47, 6.92, 7.94], [4.47, 0.69, 8.28], [2.23, 1.92, 9.13], [2.23, 4.85, 10.48], [4.47, 6.15, 11.24], [2.23, 8.62, 11.51], [2.23, 2.46, 11.74], [0.0, 3.74, 12.49], [4.47, 6.6, 13.95], [2.23, 7.89, 14.75], [2.23, 1.71, 14.95], [4.47, 4.18, 15.16], [2.23, 5.48, 15.95], [2.23, 8.33, 17.41], [2.23, 0.98, 18.21], [0.0, 3.45, 18.41], [2.23, 5.92, 18.62], [0.0, 7.21, 19.41], [2.23, 1.42, 20.87], [0.0, 2.71, 21.67], [2.23, 5.18, 21.87], [4.47, 7.65, 22.08], [0.0, 0.3, 22.87], [4.47, 3.15, 24.33], [2.23, 4.49, 25.26], [4.46, 6.91, 25.28], [4.47, 0.68, 25.47], [2.24, 1.94, 26.13], [2.24, 4.82, 27.95], [4.47, 6.02, 29.58], [0.0, 17.15, 28.62], [2.23, 2.26, 28.66], [0.0, 3.17, 29.44], [2.23, 11.77, 7.42], [4.47, 13.05, 7.81], [2.23, 15.56, 7.94], [2.23, 9.33, 8.28], [4.47, 10.56, 9.13], [4.47, 13.49, 10.48], [2.23, 14.79, 11.24], [4.47, 17.26, 11.51], [4.47, 11.1, 11.74], [2.23, 12.39, 12.49], [2.23, 15.24, 13.95], [0.0, 16.53, 14.75], [0.0, 10.36, 14.95], [2.23, 12.83, 15.16], [0.0, 14.12, 15.95], [4.47, 16.97, 17.41], [0.0, 9.62, 18.21], [2.23, 12.09, 18.41], [4.47, 14.56, 18.62], [2.23, 15.85, 19.41], [4.47, 10.06, 20.87], [2.23, 11.35, 21.67], [0.0, 13.82, 21.87], [2.23, 16.29, 22.08], [2.23, 8.94, 22.87], [2.23, 11.79, 24.33], [4.47, 13.0, 25.19], [2.23, 15.54, 25.23], [2.23, 9.37, 25.63], [4.47, 10.62, 26.34], [0.0, 13.55, 27.73], [2.23, 14.76, 28.53], [2.23, 8.55, 28.77], [0.0, 10.88, 29.68], [2.24, 12.47, 29.65], [2.24, 8.52, 42.98], [0.0, 10.67, 42.91], [0.0, 8.51, 40.8], [2.24, 10.67, 40.79], [2.24, 8.51, 40.77], [2.24, 8.52, 38.55], [0.0, 10.67, 38.51], [0.0, 8.52, 36.31], [2.24, 10.68, 36.31], [2.24, 8.52, 36.31], [2.24, 8.45, 34.02], [0.0, 10.65, 34.0], [0.0, 8.42, 31.7], [2.24, 10.6, 31.84], [2.24, 8.44, 31.73], [2.24, 4.19, 42.98], [0.0, 6.35, 42.91], [0.0, 4.19, 40.8], [2.24, 6.35, 40.79], [2.24, 4.19, 40.77], [2.24, 4.2, 38.55], [0.0, 6.35, 38.51], [0.0, 4.19, 36.31], [2.24, 6.36, 36.31], [2.24, 4.19, 36.31], [2.24, 4.19, 34.12], [0.0, 6.38, 34.05], [0.0, 4.21, 32.06], [2.24, 6.23, 31.54], [2.24, 4.18, 32.0], [2.24, 17.16, 42.98], [0.0, 2.03, 42.91], [0.0, 17.16, 40.8], [2.24, 2.03, 40.79], [2.24, 17.15, 40.77], [2.24, 17.16, 38.55], [0.0, 2.03, 38.51], [0.0, 17.16, 36.31], [2.24, 2.03, 36.31], [2.24, 17.16, 36.31], [2.24, 17.17, 34.07], [0.0, 2.04, 34.13], [0.0, 17.24, 32.02], [2.24, 2.09, 31.44], [2.24, 17.2, 31.85], [2.24, 12.84, 42.98], [0.0, 14.99, 42.91], [0.0, 12.84, 40.8], [2.24, 14.99, 40.79], [2.24, 12.83, 40.77], [2.24, 12.84, 38.55], [0.0, 15.0, 38.51], [0.0, 12.84, 36.31], [2.24, 15.0, 36.31], [2.24, 12.84, 36.31], [2.24, 12.88, 34.04], [0.0, 14.99, 34.04], [0.0, 12.89, 31.84], [2.24, 15.09, 31.43], [2.24, 12.86, 31.77]], "relaxed_positions_A": [[4.47, 3.12, 7.42], [2.23, 4.41, 7.81], [4.47, 6.92, 7.94], [4.47, 0.69, 8.28], [2.23, 1.92, 9.13], [2.23, 4.85, 10.48], [4.47, 6.15, 11.24], [2.23, 8.62, 11.51], [2.23, 2.46, 11.74], [0.0, 3.74, 12.49], [4.47, 6.6, 13.95], [2.23, 7.89, 14.75], [2.23, 1.71, 14.95], [4.47, 4.18, 15.16], [2.23, 5.48, 15.95], [2.23, 8.33, 17.41], [2.23, 0.98, 18.21], [0.0, 3.45, 18.41], [2.23, 5.92, 18.62], [0.0, 7.21, 19.41], [2.23, 1.42, 20.87], [0.0, 2.71, 21.67], [2.23, 5.18, 21.87], [4.47, 7.65, 22.08], [0.0, 0.3, 22.87], [4.47, 3.15, 24.33], [2.23, 4.39, 25.01], [4.47, 6.9, 25.37], [4.47, 0.69, 25.52], [2.23, 2.01, 26.17], [2.23, 5.06, 27.63], [4.47, 6.23, 30.06], [-0.0, 17.33, 28.77], [2.23, 2.52, 28.72], [-0.0, 3.6, 29.32], [2.23, 11.77, 7.42], [4.47, 13.05, 7.81], [2.23, 15.56, 7.94], [2.23, 9.33, 8.28], [4.47, 10.56, 9.13], [4.47, 13.49, 10.48], [2.23, 14.79, 11.24], [4.47, 17.26, 11.51], [4.47, 11.1, 11.74], [2.23, 12.39, 12.49], [2.23, 15.24, 13.95], [0.0, 16.53, 14.75], [0.0, 10.36, 14.95], [2.23, 12.83, 15.16], [0.0, 14.12, 15.95], [4.47, 16.97, 17.41], [0.0, 9.62, 18.21], [2.23, 12.09, 18.41], [4.47, 14.56, 18.62], [2.23, 15.85, 19.41], [4.47, 10.06, 20.87], [2.23, 11.35, 21.67], [0.0, 13.82, 21.87], [2.23, 16.29, 22.08], [2.23, 8.94, 22.87], [2.23, 11.79, 24.33], [4.47, 13.05, 25.18], [2.23, 15.57, 25.31], [2.23, 9.41, 25.62], [4.47, 10.67, 26.35], [0.0, 13.7, 27.76], [2.23, 14.86, 28.59], [2.23, 8.5, 28.85], [0.0, 10.96, 29.72], [2.24, 12.56, 29.71], [2.24, 8.57, 43.07], [0.0, 10.73, 42.99], [0.0, 8.57, 40.88], [2.24, 10.73, 40.87], [2.24, 8.57, 40.86], [2.24, 8.57, 38.63], [0.0, 10.73, 38.6], [0.0, 8.57, 36.39], [2.24, 10.73, 36.39], [2.24, 8.57, 36.39], [2.24, 8.54, 34.13], [0.0, 10.73, 34.11], [0.0, 8.48, 31.84], [2.24, 10.68, 31.9], [2.24, 8.53, 31.92], [2.24, 4.25, 43.07], [0.0, 6.4, 42.99], [0.0, 4.25, 40.88], [2.24, 6.41, 40.87], [2.24, 4.24, 40.86], [2.24, 4.25, 38.63], [0.0, 6.41, 38.6], [0.0, 4.25, 36.39], [2.24, 6.41, 36.39], [2.24, 4.25, 36.39], [2.24, 4.21, 34.2], [0.0, 6.43, 34.2], [0.0, 4.3, 32.12], [2.24, 6.33, 31.77], [2.24, 4.22, 32.11], [2.24, 17.21, 43.07], [0.0, 2.08, 42.99], [0.0, 17.21, 40.88], [2.24, 2.08, 40.87], [2.24, 17.21, 40.86], [2.24, 17.21, 38.63], [0.0, 2.08, 38.6], [0.0, 17.21, 36.39], [2.24, 2.09, 36.39], [2.24, 17.21, 36.39], [2.24, 17.23, 34.14], [0.0, 2.08, 34.2], [0.0, 17.27, 32.08], [2.24, 2.16, 31.55], [2.24, 17.28, 31.89], [2.24, 12.89, 43.07], [0.0, 15.05, 42.99], [0.0, 12.89, 40.88], [2.24, 15.05, 40.87], [2.24, 12.89, 40.86], [2.24, 12.89, 38.63], [0.0, 15.05, 38.6], [0.0, 12.89, 36.39], [2.24, 15.05, 36.39], [2.24, 12.89, 36.39], [2.24, 12.93, 34.11], [0.0, 15.06, 34.12], [0.0, 12.9, 31.89], [2.24, 15.13, 31.56], [2.24, 12.93, 31.83]], "largest_force_eV_per_A": 0.052}, "notes_on_the_results": {"warnings": ["The joined cell has rearranged, moving an atom of As in BaMg₂As₂ by 1.5 Å, and another search could end elsewhere."]}, "run_times": ["structure search with the learned potential PET-MAD and D3 (130 atoms): 165 s on 16 vCPUs (AMD EPYC).", "r²SCAN+rVV10 potentials and edges of a bulk crystal in our DFT code (5 atoms): 4 s on 16 vCPUs (AMD EPYC).", "HSE06 band edges of a bulk crystal in our DFT code (5 atoms): 6 s on 16 vCPUs (AMD EPYC).", "r²SCAN+rVV10 relaxation of a slab in our DFT code, 5 runs (60 to 130 atoms): 98 to 875 s each on 16 vCPUs (Intel Xeon).", "r²SCAN+rVV10 single point of a slab in our DFT code, 5 runs (60 to 130 atoms): 106 to 376 s each on 16 vCPUs (AMD EPYC, Intel Xeon)."]}